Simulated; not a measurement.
{"property": "segregation of a dopant, solute or vacancy to a planar fault", "host": "Cu", "host_structure": "fcc", "fault": "top of the slip by 1/2[1 -1 0] on (1 1 0)", "guest": "Pd on a site of Cu", "series": ["Guests on sites of Cu at the top of the slip by 1/2[1 -1 0] on (1 1 0) in fcc Cu"], "definition": "A segregation energy is that of the cell with the guest at a site, less that with it at the reference, 10.8 Å from the fault's middle. A negative one means that the fault binds the guest. The crystal has slipped by 0.50 of the vector, where its energy is highest, so a negative one lowers the barrier to slip.", "method": "r²SCAN, with plane waves and PAW, in a fixed periodic cell of 136 sites, in which the faults lie 22 Å apart and the guest 8.8 Å from its images. The learned potential PET-MAD, which knows no charge, relaxed 15 starts, with the guest or its neighbours pushed off each site. r²SCAN relaxed every atom, from each ideal site, keeping each start's symmetry, with each atomic plane's centre held sideways. The plane waves faded out smoothly about a cutoff of 450 eV, with Gaussian smearing of 0.2 eV, and energies are taken to zero width. It was relaxed on 4×4×1 k-points, and its energy is on 7×7×2. The DFT code's search for lower electronic states ran on each final structure, on the coarser mesh, and included magnetic ones. PBEsol and RPBE repeated the main sites as single points on r²SCAN's structures, at 360 and 360 eV. The structures were scaled by 0.997 for PBEsol and 1.027 for RPBE, which brings the pure host to that functional's own volume. There is no spin–orbit coupling, and no vibration or temperature. Neighbours are listed out to 3.08 Å, or to 1.22 times the nearest one's distance if that is more.", "known_errors": "These segregation energies haven't been checked against measurements. Wider or longer cells, or denser k-meshes, moved the energies of ten substitutional solutes in nonmagnetic elemental metals by 0.005 eV (5%) on average, and at most by 0.02. Larger cells weren't tried in compounds. A search with three times the starts and no symmetry changed one of 13 cases drawn at random, none of them an interstitial, by over 0.01 eV. That was Ni in TiN, by 0.06, which can leave its site in several directions. A metal's expansion is an estimate, corrected by the finer mesh's stress and a guessed stiffness, and can differ by 0.05 Å from its relaxed structure's.", "segregation_energy_on_the_site_nearest_the_fault's_middle_eV": {"r2SCAN": 0.078, "PBEsol": 0.104, "RPBE": 0.085}, "agreement": "The methods agree on the sign. They span 0.026, or 29% of their mean size.", "lowest_site_near_the_fault": {"height_ang": -1.9, "segregation_energy_eV": {"r2SCAN": 0.008, "PBEsol": 0.01, "RPBE": 0.009}}, "sites": [{"height_ang": -0.75, "segregation_energy_eV": {"r2SCAN": 0.078, "PBEsol": 0.104, "RPBE": 0.085}, "r2SCAN": {"without_the_guest": {"neighbours_ang": "2 Cu at 2.328, 1 Cu at 2.465, 4 Cu at 2.476, 2 Cu at 2.528, 2 Cu at 2.932", "bader_charge_e": -0.02}, "neighbours_ang": "2 Cu at 2.410, 4 Cu at 2.561, 1 Cu at 2.589, 2 Cu at 2.599, 2 Cu at 2.864", "move_off_the_site_ang": 0.1, "bader_charge_e": -0.38, "segregation_on_the_coarser_mesh_eV": 0.077}}, {"height_ang": -1.9, "segregation_energy_eV": {"r2SCAN": 0.008, "PBEsol": 0.01, "RPBE": 0.009}, "r2SCAN": {"without_the_guest": {"neighbours_ang": "4 Cu at 2.476, 2 Cu at 2.528, 4 Cu at 2.551, 1 Cu at 2.557, 2 Cu at 2.932", "bader_charge_e": 0.01}, "neighbours_ang": "4 Cu at 2.535, 2 Cu at 2.570, 4 Cu at 2.601, 1 Cu at 2.621, 2 Cu at 2.884", "move_off_the_site_ang": 0.04, "bader_charge_e": -0.4, "segregation_on_the_coarser_mesh_eV": 0.007}}, {"height_ang": -3.21, "segregation_energy_eV": {"r2SCAN": 0.009}, "r2SCAN": {"without_the_guest": {"neighbours_ang": "1 Cu at 2.465, 1 Cu at 2.514, 4 Cu at 2.520, 2 Cu at 2.528, 4 Cu at 2.551", "bader_charge_e": 0.0}, "neighbours_ang": "1 Cu at 2.537, 4 Cu at 2.564, 3 Cu at 2.571, 4 Cu at 2.587", "move_off_the_site_ang": 0.0, "bader_charge_e": -0.41, "segregation_on_the_coarser_mesh_eV": 0.005}}, {"height_ang": -9.52, "segregation_energy_eV": {"r2SCAN": 0.012}, "r2SCAN": {"without_the_guest": {"neighbours_ang": "12 Cu at 2.529", "bader_charge_e": 0.0}, "neighbours_ang": "10 Cu at 2.570, 2 Cu at 2.577", "move_off_the_site_ang": 0.0, "bader_charge_e": -0.42, "segregation_on_the_coarser_mesh_eV": 0.006}}, {"height_ang": 10.78, "role": "the reference", "stands_at_eV": 0.0, "r2SCAN": {"without_the_guest": {"neighbours_ang": "12 Cu at 2.529", "bader_charge_e": 0.0}, "neighbours_ang": "10 Cu at 2.570, 2 Cu at 2.577", "move_off_the_site_ang": 0.0, "bader_charge_e": -0.42}}], "relaxation_volume_at_the_reference_from_the_cell's_pressure_r2SCAN_ang3": 4.0, "clean_fault_r2SCAN": {"energy_mJ_per_m2": 772, "expansion_along_the_normal_ang": 0.07, "volume_for_each_site_ang3": 11.47}, "perfect_crystal_r2SCAN": {"space_group": "Fm-3m (225)", "unstrained_cell_to_which_the_indices_refer": {"a_ang": 3.576, "b_ang": 3.576, "c_ang": 3.576, "alpha": 90.0, "beta": 90.0, "gamma": 90.0}, "bulk_modulus_at_fixed_shape_and_sites_GPa": 162}, "structures_r2SCAN": {"about": "The atoms are those nearest the guest, in Å from it, with z along the fault's normal.", "cell_ang": [[5.057, -7.151, 0.0], [5.057, 7.151, 0.0], [0.0, -1.788, 21.56]], "at_a_height_of_-0.75_ang": ["Pd 0.000 0.000 0.000", "Cu 0.000 -1.882 1.506", "Cu 0.000 1.883 1.506", "Cu -1.287 -1.795 -1.297", "Cu 1.287 -1.795 -1.297", "Cu 1.286 1.798 -1.296", "Cu -1.286 1.798 -1.296", "Cu 0.000 0.002 -2.589", "Cu 2.596 0.002 -0.116", "Cu -2.596 0.002 -0.116", "Cu 1.251 0.001 2.576", "Cu -1.251 0.001 2.576", "Cu -2.499 -1.781 1.394", "Cu 2.499 -1.781 1.394", "Cu 2.498 1.785 1.394", "Cu -2.498 1.785 1.394", "Cu 0.000 -3.546 -0.121", "Cu 0.000 3.550 -0.118", "Cu 2.536 0.002 -2.579", "Cu -2.536 0.002 -2.579", "Cu 0.000 -1.799 3.909", "Cu 0.000 1.802 3.910", "Cu 2.528 3.577 -0.098", "Cu -2.528 3.577 -0.098", "Cu 3.802 1.806 -1.269", "Cu -3.802 1.806 -1.269", "Cu 0.000 -3.568 -2.586", "Cu 0.000 3.571 -2.584", "Cu -1.267 -1.784 -3.831", "Cu 1.267 -1.784 -3.831"], "at_the_reference": ["Pd 0.000 0.000 0.000", "Cu 1.284 -1.815 1.290", "Cu 1.284 -1.815 -1.289", "Cu 1.284 1.815 1.289", "Cu 1.284 1.815 -1.290", "Cu 2.570 0.000 0.000", "Cu -1.284 -1.815 1.290", "Cu -1.284 -1.815 -1.289", "Cu -2.570 0.000 0.000", "Cu -1.284 1.815 1.289", "Cu -1.284 1.815 -1.290", "Cu 0.000 0.000 -2.577", "Cu 0.000 0.000 2.577", "Cu 0.000 3.571 0.000", "Cu 0.000 -3.571 0.000", "Cu 2.529 0.000 -2.533", "Cu 2.529 0.000 2.533", "Cu -2.529 0.000 -2.533", "Cu -2.529 0.000 2.533", "Cu -2.528 -3.576 0.000", "Cu -2.528 3.576 0.000", "Cu 3.798 -1.794 1.270", "Cu 3.798 1.794 -1.270", "Cu -3.798 -1.794 1.270", "Cu -3.798 1.794 -1.270", "Cu 0.000 -3.580 2.542", "Cu 0.000 3.580 -2.542", "Cu 0.000 3.579 2.542", "Cu 0.000 -3.579 -2.542", "Cu 1.266 -1.790 3.811"]}, "run_times": ["r²SCAN relaxation of the perfect crystal, in the DFT code (1 atoms): 12 s on 8 vCPUs (AMD EPYC).", "r²SCAN single points of the perfect crystal, in the DFT code (17 atoms): 338 s on 8 vCPUs (AMD EPYC).", "r²SCAN relaxations and single points along a slip, in the DFT code (17 atoms): 1,095 s on 16 vCPUs (AMD EPYC).", "a search of a guest's sites and forms on the learned potential PET-MAD (136 atoms): 42 s on 16 vCPUs (Intel Xeon).", "r²SCAN runs of the wide cell without a guest, in the DFT code, 2 runs (136 atoms): 372 to 1,100 s each on 16 vCPUs (Intel Xeon).", "r²SCAN relaxation and single point of a guest at one site, in the DFT code, 5 runs (136 atoms): 1,443 to 3,829 s each on 16 vCPUs (AMD EPYC, Intel Xeon, Intel Xeon 6975P-C).", "PBEsol search for the perfect crystal's volume, in the DFT code (1 atoms): 4 s on 8 vCPUs (AMD EPYC).", "PBEsol single points on r²SCAN's structures, in the DFT code, 3 runs (136 atoms): 417 to 932 s each on 16 vCPUs (AMD EPYC, Intel Xeon 6975P-C).", "RPBE search for the perfect crystal's volume, in the DFT code (1 atoms): 6 s on 8 vCPUs (AMD EPYC).", "RPBE single points on r²SCAN's structures, in the DFT code, 3 runs (136 atoms): 701 to 1,670 s each on 16 vCPUs (AMD EPYC, Intel Xeon, Intel Xeon 6975P-C)."]}